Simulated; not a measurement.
{"formula": "Hf4VRu5", "space_group": "P4/mmm", "property": "Bader charges", "method": {"name": "r²SCAN, with Bader's analysis of the density", "program": "our DFT code", "known_error": "In our tests on over 100 crystals, our DFT code's and VASP's mean charges of an element differed by 0.01 e in the median, and by about 0.3 e at most, in perchlorates, where our DFT code's match a calculation with all the electrons."}, "notes": ["Sites are numbered by element in the order of the structure's list, and are given only where an element's atoms differ by 0.05 e or more.", "A Bader charge is not an oxidation state: in a salt it's usually smaller, and in an alloy it also counts how the atoms share the space.", "Our own script averages the atoms' charges, and gives any maximum of the density on a bond between two like atoms of a non-metal or metalloid to those atoms.", "Electrons between the atoms, as in an electride, count as an atom's unless the density has a maximum there.", "The values leave out spin–orbit coupling.", "The remaining notes are on the crystal's structure and ground state.", "r²SCAN can give a metal moments that are too large, or that the real one lacks, and can choose the wrong order."], "values": {"mean_charges_e": {"Hf": 1.57, "V": 1.07, "Ru": -1.47}, "charges_of_unlike_sites_e": {"Ru1": -1.57, "Ru2": -1.34, "Ru3": -1.56}, "mean_basin_volumes_Å3": {"Hf": 12.6, "V": 10.4, "Ru": 20.2}}, "structure": {"cell": {"a": 3.198, "c": 15.844}, "sites": [["Hf", "2g", 0, 0, 0.1918], ["Hf", "2g", 0, 0, 0.3972], ["V", "1a", 0, 0, 0], ["Ru", "1d", 0.5, 0.5, 0.5], ["Ru", "2h", 0.5, 0.5, 0.0909], ["Ru", "2h", 0.5, 0.5, 0.2953]], "relaxed_in": "r²SCAN", "starting_structure": "a guess, made by putting other elements into a known structure and scaling its cell"}, "ground_state": {"method": "r²SCAN", "program": "our DFT code", "energy_above_hull_meV_per_atom": 44, "magnetic_order": "antiferromagnetic"}, "run_times": {"this_property": ["Our DFT code, r²SCAN single point with Bader charges (20 atoms, 512 k-points, spin-polarised): 2.2 min on 16 vCPUs (AMD EPYC)."]}}